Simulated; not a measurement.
{"formula": "Ba(PF6)2", "space_group": "P1", "property": "infrared spectrum", "method": {"name": "r²SCAN+rVV10, from the harmonic vibrations at Γ and the Born charges, with the response to a field in r²SCAN", "program": "dft", "known_error": "In our tests of r²SCAN on 200 measured infrared and Raman lines of 41 crystals, half of the frequencies were within 1.6% and nine in ten within 7%, soft ones worst, but no intensity was compared with a measurement."}, "notes": ["By symmetry, the optical modes are 42A, seen in both Raman and infrared spectra.", "Only a few kinds of bond are examined in naming a mode's motion, so it may also stretch others.", "The lines are at their harmonic, transverse frequencies. Stability away from Γ wasn't calculated. Intensities are areas, averaged over directions and for a mole of the formula as it's written. A relative one has the largest as 100. Only the main shares of the kinetic energy are given.", "The remaining notes are on the crystal's structure and ground state.", "The gap of a halide in r²SCAN+rVV10 is typically 25 to 35% too narrow, by our tests."], "caution": "Some of these results are doubtful; see the notes after them.", "values": {"infrared_active_lines": 42, "strongest_line_cm-1": 803, "its_intensity_km_per_mol": 757, "total_intensity_km_per_mol": 4501, "highest_polar_longitudinal_frequency_cm-1": 961, "lines": [{"frequency_cm-1": 46, "symmetry": "A", "relative_intensity": 2, "raman_active": true, "kinetic_energy": "F 69%, Ba 21%"}, {"frequency_cm-1": 47, "symmetry": "A", "relative_intensity": 0, "raman_active": true, "kinetic_energy": "F 83%", "motion": "shifts PF₆ groups"}, {"frequency_cm-1": 67, "symmetry": "A", "relative_intensity": 0, "raman_active": true, "kinetic_energy": "F 80%", "motion": "shifts PF₆ groups"}, {"frequency_cm-1": 88, "symmetry": "A", "relative_intensity": 2, "raman_active": true, "kinetic_energy": "F 82%", "motion": "turns PF₆ groups"}, {"frequency_cm-1": 92, "symmetry": "A", "relative_intensity": 1, "raman_active": true, "kinetic_energy": "F 90%", "motion": "turns PF₆ groups"}, {"frequency_cm-1": 93, "symmetry": "A", "relative_intensity": 0, "raman_active": true, "kinetic_energy": "F 92%", "motion": "turns PF₆ groups"}, {"frequency_cm-1": 99, "symmetry": "A", "relative_intensity": 2, "raman_active": true, "kinetic_energy": "F 83%", "motion": "turns PF₆ groups"}, {"frequency_cm-1": 103, "symmetry": "A", "relative_intensity": 3, "raman_active": true, "kinetic_energy": "F 81%, Ba 17%", "motion": "turns PF₆ groups"}, {"frequency_cm-1": 131, "symmetry": "A", "relative_intensity": 0, "raman_active": true, "kinetic_energy": "F 75%, P 20%", "motion": "shifts PF₆ groups"}, {"frequency_cm-1": 134, "symmetry": "A", "relative_intensity": 4, "raman_active": true, "kinetic_energy": "F 70%, Ba 25%"}, {"frequency_cm-1": 141, "symmetry": "A", "relative_intensity": 6, "raman_active": true, "kinetic_energy": "F 66%, Ba 30%"}, {"frequency_cm-1": 147, "symmetry": "A", "relative_intensity": 7, "raman_active": true, "kinetic_energy": "Ba 54%, F 41%"}, {"frequency_cm-1": 301, "symmetry": "A", "relative_intensity": 0, "raman_active": true, "kinetic_energy": "F 100%", "motion": "bends PF₆ groups"}, {"frequency_cm-1": 303, "symmetry": "A", "relative_intensity": 0, "raman_active": true, "kinetic_energy": "F 100%", "motion": "bends PF₆ groups"}, {"frequency_cm-1": 312, "symmetry": "A", "relative_intensity": 0, "raman_active": true, "kinetic_energy": "F 100%", "motion": "bends PF₆ groups"}, {"frequency_cm-1": 314, "symmetry": "A", "relative_intensity": 0, "raman_active": true, "kinetic_energy": "F 100%", "motion": "bends PF₆ groups"}, {"frequency_cm-1": 320, "symmetry": "A", "relative_intensity": 0, "raman_active": true, "kinetic_energy": "F 100%", "motion": "bends PF₆ groups"}, {"frequency_cm-1": 324, "symmetry": "A", "relative_intensity": 0, "raman_active": true, "kinetic_energy": "F 100%", "motion": "bends PF₆ groups"}, {"frequency_cm-1": 449, "symmetry": "A", "relative_intensity": 8, "raman_active": true, "kinetic_energy": "F 92%", "motion": "stretches P–F antisymmetrically"}, {"frequency_cm-1": 456, "symmetry": "A", "relative_intensity": 5, "raman_active": true, "kinetic_energy": "F 97%", "motion": "bends PF₆ groups"}, {"frequency_cm-1": 459, "symmetry": "A", "relative_intensity": 3, "raman_active": true, "kinetic_energy": "F 97%", "motion": "bends PF₆ groups"}, {"frequency_cm-1": 467, "symmetry": "A", "relative_intensity": 5, "raman_active": true, "kinetic_energy": "F 93%", "motion": "stretches P–F antisymmetrically"}, {"frequency_cm-1": 470, "symmetry": "A", "relative_intensity": 0, "raman_active": true, "kinetic_energy": "F 100%", "motion": "bends PF₆ groups"}, {"frequency_cm-1": 473, "symmetry": "A", "relative_intensity": 4, "raman_active": true, "kinetic_energy": "F 98%", "motion": "bends PF₆ groups"}, {"frequency_cm-1": 474, "symmetry": "A", "relative_intensity": 3, "raman_active": true, "kinetic_energy": "F 99%", "motion": "bends PF₆ groups"}, {"frequency_cm-1": 477, "symmetry": "A", "relative_intensity": 10, "raman_active": true, "kinetic_energy": "F 98%", "motion": "bends PF₆ groups"}, {"frequency_cm-1": 517, "symmetry": "A", "relative_intensity": 25, "raman_active": true, "kinetic_energy": "F 87%", "motion": "stretches P–F antisymmetrically"}, {"frequency_cm-1": 524, "symmetry": "A", "relative_intensity": 15, "raman_active": true, "kinetic_energy": "F 93%", "motion": "stretches P–F antisymmetrically"}, {"frequency_cm-1": 533, "symmetry": "A", "relative_intensity": 17, "raman_active": true, "kinetic_energy": "F 81%, P 19%", "motion": "bends PF₆ groups"}, {"frequency_cm-1": 537, "symmetry": "A", "relative_intensity": 0, "raman_active": true, "kinetic_energy": "F 83%, P 17%", "motion": "bends PF₆ groups"}, {"frequency_cm-1": 541, "symmetry": "A", "relative_intensity": 11, "raman_active": true, "kinetic_energy": "F 83%, P 17%", "motion": "bends PF₆ groups"}, {"frequency_cm-1": 550, "symmetry": "A", "relative_intensity": 12, "raman_active": true, "kinetic_energy": "F 85%, P 15%", "motion": "bends PF₆ groups"}, {"frequency_cm-1": 550, "symmetry": "A", "relative_intensity": 11, "raman_active": true, "kinetic_energy": "F 83%, P 17%", "motion": "bends PF₆ groups"}, {"frequency_cm-1": 559, "symmetry": "A", "relative_intensity": 1, "raman_active": true, "kinetic_energy": "F 84%, P 16%", "motion": "bends PF₆ groups"}, {"frequency_cm-1": 679, "symmetry": "A", "relative_intensity": 43, "raman_active": true, "kinetic_energy": "F 88%", "motion": "stretches P–F"}, {"frequency_cm-1": 705, "symmetry": "A", "relative_intensity": 1, "raman_active": true, "kinetic_energy": "F 93%", "motion": "stretches P–F"}, {"frequency_cm-1": 803, "symmetry": "A", "relative_intensity": 100, "raman_active": true, "kinetic_energy": "P 56%, F 44%", "motion": "stretches P–F antisymmetrically"}, {"frequency_cm-1": 806, "symmetry": "A", "relative_intensity": 55, "raman_active": true, "kinetic_energy": "P 57%, F 43%", "motion": "stretches P–F antisymmetrically"}, {"frequency_cm-1": 859, "symmetry": "A", "relative_intensity": 56, "raman_active": true, "kinetic_energy": "F 57%, P 43%", "motion": "stretches P–F antisymmetrically"}, {"frequency_cm-1": 878, "symmetry": "A", "relative_intensity": 92, "raman_active": true, "kinetic_energy": "F 50%, P 50%", "motion": "stretches P–F antisymmetrically"}, {"frequency_cm-1": 896, "symmetry": "A", "relative_intensity": 83, "raman_active": true, "kinetic_energy": "F 54%, P 46%", "motion": "stretches P–F antisymmetrically"}, {"frequency_cm-1": 948, "symmetry": "A", "relative_intensity": 2, "raman_active": true, "kinetic_energy": "P 52%, F 48%", "motion": "stretches P–F antisymmetrically"}]}, "structure": {"cell": {"a": 4.882, "b": 5.206, "c": 9.242, "alpha": 76, "beta": 74.51, "gamma": 62.12}, "sites": [["Ba", "1a", 0, 0, 0], ["P", "1a", 0.4974, 0.545, 0.2657], ["P", "1a", 0.8795, 0.6899, 0.7357], ["F", "1a", 0.0377, 0.5253, 0.8971], ["F", "1a", 0.0714, 0.8837, 0.7053], ["F", "1a", 0.1601, 0.4382, 0.6507], ["F", "1a", 0.1211, 0.73, 0.2947], ["F", "1a", 0.4594, 0.4692, 0.1036], ["F", "1a", 0.4799, 0.2525, 0.3504], ["F", "1a", 0.5154, 0.848, 0.1559], ["F", "1a", 0.539, 0.6333, 0.4045], ["F", "1a", 0.5938, 0.9377, 0.8456], ["F", "1a", 0.6796, 0.4954, 0.7939], ["F", "1a", 0.7134, 0.8556, 0.5973], ["F", "1a", 0.8758, 0.3745, 0.2088]], "relaxed_in": "r²SCAN+rVV10", "starting_structure": "a guess, made by putting other elements into another crystal's structure, and relaxing or resizing it with learned potentials"}, "ground_state": {"method": "r²SCAN+rVV10", "program": "dft", "energy_above_hull_meV_per_atom": 0, "magnetic_order": "none"}, "notes_on_the_results": {"notes": ["The second strongest line, at 878 cm⁻¹, is 92% as strong as the strongest, so a small error could make them change places.", "The Born charges, as means over directions and each element's atoms, are 2.58 for Ba, 3.86 for P and −0.86 for F. A line's dipole needn't follow from the mean Born charges, since their principal values run from −1.48 to −0.53 for F.", "The remaining notes are on the crystal's structure and ground state.", "Learned potentials relaxed some other structures of this formula and put them higher, and DFT didn't calculate them, so one may still be lower."]}, "run_times": {"this_property": ["r²SCAN+rVV10 finite-difference Γ-point phonons with their ground state (15 atoms, 60 k-points): 99 s on 16 vCPUs (AMD EPYC).", "r²SCAN DFPT permittivity and Born charges with their ground state (15 atoms, 60 k-points, further k-points of its own for the field's response): 20 s on 16 vCPUs (Intel Xeon).", "Together these used 32 vCPU-minutes."]}}